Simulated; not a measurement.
{"material": "P6₃/mmc BN(0001) on P6₃/m Si₃N₄(10-10)", "family": "junctions of semiconductors and insulators", "design": {"substrate": "Si3N4", "film": "BN", "fit": 1}, "method": "One abrupt interface between two stoichiometric slabs in vacuum, at 0 K, with the film strained to the substrate. Indices are on the axes of each space group's standard setting. Each crystal was relaxed beforehand in r²SCAN+rVV10 in VASP. The learned potential PET-MAD ranked its faces and endings, and with D3 chose the arrangement, and but for magnetic metals and some other magnets set the film's thinning and inner displacements and each slab's far face, which DFT holds as they are. r²SCAN+rVV10 in our DFT code (PAW, 480 eV, dipole correction) relaxed up to 6 Å on each side of the interface, and the same atoms of each slab alone, for up to three pairs of endings. The values are those of the pair with the highest work of separation less the cost of its two cuts, which is the potential's less what the bare slabs gain in DFT. Band edges are those of the unstrained bulk crystals in HSE06, plus any spin–orbit shift from r²SCAN in VASP, lined up by the atoms' potentials in each slab's middle, and followed to the interface along any field there.", "check_against_measurements": {"summary": "The valence offsets were compared with published measurements on 103 pairs, whatever face was measured, and the conduction offsets on 40, many of them derived from measured gaps. They were 0.91 and 0.93 eV off (root mean square). Half of the valence offsets were within 0.38 eV, but 19 missed by over 1 eV, and the worst by 3.9 eV. Sorted afterwards, those with a face that is said to be made neutral by a partly filled plane, or with a warning of a field, did no better than predicting no change, and those with a gap of over 6 eV were about 1.2 eV off. The work and the dipole are unchecked. About a fifth of the library was added after this comparison: most of its magnets, ordered alloys and semimetals, every crystal of over 24 atoms, and those with Pr, Nd or a noble gas.", "properties": {"valence offset": {"bar": "missed, with a mean error in a change of 0.92 eV, against a bar of 0.35 and 1.76 for predicting no change", "least_change_taken_as_resolved": "0.95 eV"}, "conduction offset": {"bar": "missed, with a mean error in a change of 0.70 eV, against a bar of 0.35 and 1.42 for predicting no change", "least_change_taken_as_resolved": "0.95 eV"}}}, "warnings": ["Nothing tests how far the two crystals would react in time, or whether this interface could be grown. Other faces, endings or oxygen contents can give very different values."], "caution": "Some of these results are doubtful; see the notes after them.", "substrate": {"formula": "Si3N4", "space_group": "P6_3/m", "lattice_lengths_A": [7.597, 7.597, 2.903], "face": "(10-10)", "cells_in_the_ending": 1, "outer_planes_before_relaxing": "Si, N₃ at 0.6 Å, Si at 1.1 Å, Si at 1.5 Å", "on_the_relaxed_bare_face": "each element's outermost atom lies at a depth of 0.0 Å for N and 0.1 Å for Si", "hse06_gap_eV": 5.79, "r2scan_rvv10_gap_without_spin_orbit_coupling_eV": 4.97, "spin_orbit_coupling_included": false, "bare_ionisation_energy_eV": 7.82, "bare_electron_affinity_eV": 2.03}, "film": {"formula": "BN", "space_group": "P6_3/mmc", "lattice_lengths_A": [2.502, 2.502, 6.471], "face": "(0001)", "cells_in_the_ending": 1, "outer_planes_before_relaxing": "BN, BN at 3.2 Å", "on_the_relaxed_bare_face": "each element's outermost atom lies at a depth of 0.0 Å for B and 0.0 Å for N", "note": "The lattice lengths are the unstrained crystal's, and the bare levels the strained film's.", "hse06_gap_eV": 5.52, "r2scan_rvv10_gap_without_spin_orbit_coupling_eV": 4.72, "spin_orbit_coupling_included": false, "bare_ionisation_energy_eV": 6.73, "bare_electron_affinity_eV": 1.21}, "fit": "12 cells of BN(0001) on 3 of Si₃N₄(10-10), with [1-210] along [1-210], in 66.2 Å² and 270 atoms; the film is strained by +1.2% and +0.5% in the plane and +0.6% along its normal", "values": {"valence_offset_eV": -0.6, "conduction_offset_eV": -0.88, "work_of_separation_J_per_m2": 0.56, "shortest_distance_across_A": 2.0, "interface_dipole_eV": -1.7, "alignment": "staggered (type II), with the lower conduction edge in BN and the higher valence edge in Si₃N₄"}, "standard_errors": {}, "definitions": {"valence_offset_eV": "The film's valence edge less the substrate's.", "conduction_offset_eV": "The film's conduction edge less the substrate's.", "work_of_separation_J_per_m2": "The energy to part the interface into two relaxed slabs, with the film still strained.", "shortest_distance_across_A": "The shortest distance between an atom of the substrate and one of the film.", "interface_dipole_eV": "How far joining raises the film's levels against the substrate's, from where a common vacuum level puts them."}, "search": ["the learned potential PET-MAD, with D3's dispersion, relaxed 32 placings, and has a work of separation of 0.55 J/m² for this one", "Si₃N₄ ends, before relaxing and in one cell of its face, in Si, N₃ at 0.6 Å, Si at 1.1 Å, Si at 1.5 Å", "BN ends, before relaxing and in one cell of its face, in BN, BN at 3.2 Å"], "other_endings": [], "bonding": "shortest distance across 2.00 Å (N–Si, the film's atom first); contacts within 1.17 times their covalent radii and 0.7 Å of both atoms' shortest: N–Si 1.5 per nm² at 2.00 Å", "structure": {"cell_A": [[0.0, 7.597, 0.0], [-8.708, 0.0, 0.0], [0.0, 0.0, 50.4]], "symbols": "Si N N N Si Si N N Si Si N N N Si Si N N N Si Si N N Si Si N N N Si Si N N N Si Si N N Si Si N N N Si Si N N N Si Si N N Si Si N N N Si Si N N N Si Si N N Si Si N N N Si Si N N N Si Si N N Si Si N N N Si Si N N N Si Si N N Si Si N N N Si Si N N N Si Si N N Si Si N N N Si Si N N N Si Si N N Si Si N N N Si B N B N B N B N B N B N B N B N B N B N B N B N B N B N B N B N B N B N B N B N B N B N B N B N B N B N B N B N B N B N B N B N B N B N B N B N B N B N B N B N B N B N B N B N B N B N B N B N B N B N B N B N B N B N B N B N B N B N B N B N B N B N B N B N B N B N B N B N B N B N B N B N", "substrate_atoms": 126, "positions_from_the_learned_potential_A": [[-5.08, 7.37, 6.78], [-3.63, 3.79, 6.6], [-3.63, 6.57, 6.72], [-5.08, 1.39, 6.91], [-3.63, 2.33, 7.31], [-3.63, 5.01, 7.68], [-5.08, 5.27, 8.63], [-3.63, 2.35, 9.07], [-5.08, 2.41, 10.01], [-5.08, 5.4, 10.37], [-3.63, 6.23, 10.81], [-5.08, 1.01, 11.03], [-5.08, 3.8, 11.03], [-3.63, 0.22, 11.52], [-5.08, 3.58, 12.76], [-3.63, 7.6, 13.24], [-3.63, 2.78, 13.26], [-5.08, 5.17, 13.46], [-3.63, 6.0, 13.91], [-3.63, 1.38, 14.28], [-5.08, 1.41, 15.23], [-3.63, 6.19, 15.63], [-5.08, 6.22, 16.58], [-5.08, 1.59, 16.95], [-3.63, 2.43, 17.4], [-5.08, 4.82, 17.6], [-5.08, 0.0, 17.62], [-3.63, 4.01, 18.1], [-5.08, 7.38, 19.34], [-3.63, 3.76, 19.84], [-3.63, 6.58, 19.79], [-5.08, 1.35, 20.11], [-3.63, 2.18, 20.54], [-3.64, 5.19, 20.81], [-5.09, 5.27, 21.72], [-3.64, 2.22, 22.36], [-5.16, 2.76, 23.28], [-5.08, 5.54, 23.45], [-3.63, 6.57, 23.64], [-5.13, 1.26, 24.22], [-5.04, 4.08, 24.21], [-3.65, 0.65, 23.66], [-2.18, 7.37, 6.78], [-0.72, 3.79, 6.6], [-0.73, 6.57, 6.72], [-2.18, 1.39, 6.91], [-0.73, 2.33, 7.31], [-0.73, 5.01, 7.68], [-2.18, 5.27, 8.63], [-0.73, 2.35, 9.07], [-2.18, 2.41, 10.01], [-2.18, 5.4, 10.37], [-0.73, 6.23, 10.81], [-2.18, 1.01, 11.03], [-2.18, 3.8, 11.03], [-0.73, 0.22, 11.52], [-2.18, 3.58, 12.76], [-0.73, 7.6, 13.24], [-0.73, 2.78, 13.26], [-2.18, 5.17, 13.46], [-0.73, 6.0, 13.91], [-0.73, 1.38, 14.28], [-2.18, 1.41, 15.23], [-0.73, 6.19, 15.63], [-2.18, 6.22, 16.58], [-2.18, 1.59, 16.95], [-0.73, 2.43, 17.4], [-2.18, 4.82, 17.6], [-2.18, 0.0, 17.62], [-0.73, 4.01, 18.1], [-2.18, 7.38, 19.34], [-0.72, 3.76, 19.84], [-0.73, 6.58, 19.79], [-2.18, 1.34, 20.12], [-0.72, 2.18, 20.54], [-0.72, 5.19, 20.81], [-2.18, 5.22, 21.71], [-0.71, 2.22, 22.36], [-2.18, 2.81, 23.34], [-2.18, 5.59, 23.42], [-0.72, 6.57, 23.64], [-2.18, 1.28, 24.25], [-2.18, 4.16, 24.23], [-0.7, 0.66, 23.66], [-7.98, 7.37, 6.78], [-6.53, 3.79, 6.6], [-6.53, 6.57, 6.72], [-7.98, 1.39, 6.91], [-6.53, 2.33, 7.31], [-6.53, 5.01, 7.68], [-7.98, 5.27, 8.63], [-6.53, 2.35, 9.07], [-7.98, 2.41, 10.01], [-7.98, 5.4, 10.37], [-6.53, 6.23, 10.81], [-7.98, 1.01, 11.03], [-7.98, 3.8, 11.03], [-6.53, 0.22, 11.52], [-7.98, 3.58, 12.76], [-6.53, 7.6, 13.24], [-6.53, 2.78, 13.26], [-7.98, 5.17, 13.46], [-6.53, 6.0, 13.91], [-6.53, 1.38, 14.28], [-7.98, 1.41, 15.23], [-6.53, 6.19, 15.63], [-7.98, 6.22, 16.58], [-7.98, 1.59, 16.95], [-6.53, 2.43, 17.4], [-7.98, 4.82, 17.6], [-7.98, 0.0, 17.62], [-6.53, 4.01, 18.1], [-7.98, 7.38, 19.34], [-6.53, 3.79, 19.8], [-6.53, 6.57, 19.78], [-7.97, 1.35, 20.11], [-6.53, 2.23, 20.53], [-6.53, 5.18, 20.8], [-7.97, 5.27, 21.72], [-6.53, 2.56, 22.22], [-7.9, 2.76, 23.28], [-7.98, 5.54, 23.45], [-6.53, 6.46, 23.87], [-7.93, 1.26, 24.23], [-8.02, 4.08, 24.22], [-6.53, 0.38, 24.58], [-2.18, 0.22, 43.79], [-0.73, 0.22, 43.8], [-0.74, 0.21, 40.45], [-2.2, 0.21, 40.45], [-2.2, 0.22, 37.07], [-0.74, 0.22, 37.07], [-0.74, 0.22, 33.81], [-2.19, 0.22, 33.81], [-2.19, 0.23, 30.44], [-0.74, 0.23, 30.44], [-0.74, 0.24, 27.11], [-2.19, 0.24, 27.17], [-6.54, 0.22, 43.79], [-5.08, 0.22, 43.8], [-5.1, 0.21, 40.45], [-6.55, 0.21, 40.45], [-6.55, 0.22, 37.07], [-5.1, 0.22, 37.07], [-5.09, 0.22, 33.81], [-6.55, 0.22, 33.81], [-6.54, 0.23, 30.43], [-5.09, 0.23, 30.43], [-5.05, 0.24, 26.94], [-6.55, 0.25, 26.55], [-0.0, 6.55, 43.79], [-7.26, 6.55, 43.8], [-7.27, 6.54, 40.45], [-0.02, 6.54, 40.45], [-0.02, 6.55, 37.07], [-7.27, 6.55, 37.07], [-7.27, 6.55, 33.81], [-0.02, 6.55, 33.81], [-0.02, 6.56, 30.43], [-7.27, 6.56, 30.43], [-7.29, 6.53, 26.89], [-0.01, 6.57, 27.03], [-2.18, 5.28, 43.79], [-0.73, 5.28, 43.8], [-0.74, 5.27, 40.45], [-2.2, 5.27, 40.45], [-2.2, 5.29, 37.07], [-0.74, 5.29, 37.07], [-0.74, 5.29, 33.81], [-2.19, 5.29, 33.81], [-2.19, 5.29, 30.44], [-0.74, 5.29, 30.44], [-0.74, 5.29, 27.1], [-2.19, 5.31, 27.15], [-4.36, 6.55, 43.79], [-2.91, 6.55, 43.8], [-2.92, 6.54, 40.45], [-4.37, 6.54, 40.45], [-4.37, 6.55, 37.07], [-2.92, 6.55, 37.07], [-2.92, 6.55, 33.81], [-4.37, 6.55, 33.81], [-4.37, 6.56, 30.43], [-2.91, 6.56, 30.44], [-2.91, 6.57, 27.12], [-4.37, 6.57, 27.03], [-6.54, 5.28, 43.79], [-5.08, 5.28, 43.8], [-5.1, 5.27, 40.45], [-6.55, 5.27, 40.45], [-6.55, 5.29, 37.07], [-5.1, 5.29, 37.07], [-5.09, 5.29, 33.81], [-6.55, 5.29, 33.81], [-6.54, 5.29, 30.43], [-5.09, 5.29, 30.43], [-5.09, 5.29, 27.01], [-6.55, 5.3, 26.99], [-0.0, 4.02, 43.79], [-7.26, 4.02, 43.8], [-7.27, 4.0, 40.45], [-0.02, 4.0, 40.45], [-0.02, 4.02, 37.07], [-7.27, 4.02, 37.07], [-7.27, 4.02, 33.81], [-0.02, 4.02, 33.81], [-0.01, 4.03, 30.44], [-7.27, 4.03, 30.43], [-7.29, 4.04, 27.0], [-0.02, 4.04, 27.14], [-2.18, 2.75, 43.79], [-0.73, 2.75, 43.8], [-0.74, 2.74, 40.45], [-2.2, 2.74, 40.45], [-2.2, 2.75, 37.07], [-0.74, 2.75, 37.07], [-0.74, 2.75, 33.81], [-2.19, 2.75, 33.81], [-2.19, 2.76, 30.44], [-0.74, 2.76, 30.44], [-0.75, 2.78, 27.14], [-2.2, 2.77, 27.18], [-4.36, 4.02, 43.79], [-2.91, 4.02, 43.8], [-2.92, 4.0, 40.45], [-4.37, 4.0, 40.45], [-4.37, 4.02, 37.07], [-2.92, 4.02, 37.07], [-2.92, 4.02, 33.81], [-4.37, 4.02, 33.81], [-4.37, 4.03, 30.43], [-2.92, 4.03, 30.44], [-2.92, 4.04, 27.12], [-4.37, 4.04, 27.13], [-6.54, 2.75, 43.79], [-5.08, 2.75, 43.8], [-5.1, 2.74, 40.45], [-6.55, 2.74, 40.45], [-6.55, 2.75, 37.07], [-5.1, 2.75, 37.07], [-5.09, 2.75, 33.81], [-6.55, 2.75, 33.81], [-6.54, 2.76, 30.43], [-5.09, 2.76, 30.43], [-5.09, 2.78, 27.04], [-6.55, 2.77, 27.0], [-0.0, 1.48, 43.79], [-7.26, 1.48, 43.8], [-7.27, 1.47, 40.45], [-0.02, 1.47, 40.45], [-0.02, 1.49, 37.07], [-7.27, 1.49, 37.07], [-7.27, 1.49, 33.81], [-0.02, 1.49, 33.81], [-0.02, 1.5, 30.43], [-7.27, 1.5, 30.43], [-7.3, 1.55, 26.93], [-0.01, 1.5, 27.11], [-4.36, 1.48, 43.79], [-2.91, 1.48, 43.8], [-2.92, 1.47, 40.45], [-4.37, 1.47, 40.45], [-4.37, 1.49, 37.07], [-2.92, 1.49, 37.07], [-2.92, 1.49, 33.81], [-4.37, 1.49, 33.81], [-4.37, 1.5, 30.43], [-2.91, 1.5, 30.44], [-2.91, 1.51, 27.15], [-4.37, 1.5, 27.1]], "relaxed_positions_A": [[-5.08, 7.37, 6.78], [-3.63, 3.79, 6.6], [-3.63, 6.57, 6.72], [-5.08, 1.39, 6.91], [-3.63, 2.33, 7.31], [-3.63, 5.01, 7.68], [-5.08, 5.27, 8.63], [-3.63, 2.35, 9.07], [-5.08, 2.41, 10.01], [-5.08, 5.4, 10.37], [-3.63, 6.23, 10.81], [-5.08, 1.01, 11.03], [-5.08, 3.8, 11.03], [-3.63, 0.22, 11.52], [-5.08, 3.58, 12.76], [-3.63, 7.6, 13.24], [-3.63, 2.78, 13.26], [-5.08, 5.17, 13.46], [-3.63, 6.0, 13.91], [-3.63, 1.38, 14.28], [-5.08, 1.41, 15.23], [-3.63, 6.19, 15.63], [-5.08, 6.22, 16.58], [-5.08, 1.59, 16.95], [-3.63, 2.43, 17.4], [-5.08, 4.82, 17.6], [-5.08, 0.0, 17.62], [-3.63, 4.01, 18.1], [-5.08, 7.38, 19.34], [-3.64, 3.76, 19.84], [-3.63, 6.57, 19.79], [-5.09, 1.35, 20.11], [-3.64, 2.18, 20.55], [-3.64, 5.19, 20.82], [-5.09, 5.28, 21.73], [-3.64, 2.22, 22.37], [-5.16, 2.75, 23.28], [-5.08, 5.52, 23.47], [-3.63, 6.55, 23.66], [-5.13, 1.24, 24.23], [-5.03, 4.07, 24.22], [-3.65, 0.63, 23.7], [-2.18, 7.37, 6.78], [-0.72, 3.79, 6.6], [-0.73, 6.57, 6.72], [-2.18, 1.39, 6.91], [-0.73, 2.33, 7.31], [-0.73, 5.01, 7.68], [-2.18, 5.27, 8.63], [-0.73, 2.35, 9.07], [-2.18, 2.41, 10.01], [-2.18, 5.4, 10.37], [-0.73, 6.23, 10.81], [-2.18, 1.01, 11.03], [-2.18, 3.8, 11.03], [-0.73, 0.22, 11.52], [-2.18, 3.58, 12.76], [-0.73, 7.6, 13.24], [-0.73, 2.78, 13.26], [-2.18, 5.17, 13.46], [-0.73, 6.0, 13.91], [-0.73, 1.38, 14.28], [-2.18, 1.41, 15.23], [-0.73, 6.19, 15.63], [-2.18, 6.22, 16.58], [-2.18, 1.59, 16.95], [-0.73, 2.43, 17.4], [-2.18, 4.82, 17.6], [-2.18, 0.0, 17.62], [-0.73, 4.01, 18.1], [-2.18, 7.38, 19.34], [-0.72, 3.76, 19.84], [-0.73, 6.57, 19.79], [-2.18, 1.34, 20.12], [-0.72, 2.18, 20.56], [-0.72, 5.19, 20.82], [-2.18, 5.22, 21.71], [-0.71, 2.22, 22.37], [-2.18, 2.79, 23.35], [-2.18, 5.56, 23.43], [-0.72, 6.54, 23.66], [-2.18, 1.27, 24.26], [-2.18, 4.14, 24.23], [-0.71, 0.62, 23.71], [-7.98, 7.37, 6.78], [-6.53, 3.79, 6.6], [-6.53, 6.57, 6.72], [-7.98, 1.39, 6.91], [-6.53, 2.33, 7.31], [-6.53, 5.01, 7.68], [-7.98, 5.27, 8.63], [-6.53, 2.35, 9.07], [-7.98, 2.41, 10.01], [-7.98, 5.4, 10.37], [-6.53, 6.23, 10.81], [-7.98, 1.01, 11.03], [-7.98, 3.8, 11.03], [-6.53, 0.22, 11.52], [-7.98, 3.58, 12.76], [-6.53, 7.6, 13.24], [-6.53, 2.78, 13.26], [-7.98, 5.17, 13.46], [-6.53, 6.0, 13.91], [-6.53, 1.38, 14.28], [-7.98, 1.41, 15.23], [-6.53, 6.19, 15.63], [-7.98, 6.22, 16.58], [-7.98, 1.59, 16.95], [-6.53, 2.43, 17.4], [-7.98, 4.82, 17.6], [-7.98, 0.0, 17.62], [-6.53, 4.01, 18.1], [-7.98, 7.38, 19.34], [-6.53, 3.78, 19.8], [-6.53, 6.57, 19.78], [-7.98, 1.34, 20.11], [-6.53, 2.22, 20.54], [-6.53, 5.18, 20.81], [-7.97, 5.27, 21.73], [-6.53, 2.54, 22.23], [-7.91, 2.75, 23.29], [-7.98, 5.52, 23.47], [-6.53, 6.44, 23.89], [-7.94, 1.24, 24.24], [-8.02, 4.06, 24.23], [-6.53, 0.37, 24.59], [-2.2, 0.22, 43.63], [-0.74, 0.22, 43.63], [-0.76, 0.21, 40.29], [-2.21, 0.21, 40.29], [-2.21, 0.22, 36.9], [-0.76, 0.22, 36.9], [-0.76, 0.22, 33.64], [-2.21, 0.22, 33.64], [-2.18, 0.23, 30.39], [-0.72, 0.23, 30.39], [-0.75, 0.23, 27.13], [-2.19, 0.22, 27.19], [-6.55, 0.22, 43.63], [-5.1, 0.22, 43.63], [-5.11, 0.21, 40.29], [-6.57, 0.21, 40.29], [-6.56, 0.22, 36.9], [-5.11, 0.22, 36.9], [-5.11, 0.22, 33.64], [-6.56, 0.22, 33.64], [-6.53, 0.23, 30.38], [-5.08, 0.23, 30.38], [-5.06, 0.23, 26.95], [-6.55, 0.24, 26.59], [-0.02, 6.55, 43.63], [-7.27, 6.55, 43.63], [-7.29, 6.54, 40.29], [-0.04, 6.54, 40.29], [-0.03, 6.56, 36.9], [-7.29, 6.56, 36.9], [-7.29, 6.55, 33.64], [-0.03, 6.55, 33.64], [-0.0, 6.56, 30.38], [-7.25, 6.56, 30.37], [-7.29, 6.52, 26.9], [-0.02, 6.56, 27.04], [-2.2, 5.28, 43.63], [-0.74, 5.28, 43.63], [-0.76, 5.27, 40.29], [-2.21, 5.27, 40.29], [-2.21, 5.29, 36.9], [-0.76, 5.29, 36.9], [-0.76, 5.29, 33.64], [-2.21, 5.29, 33.64], [-2.18, 5.29, 30.39], [-0.72, 5.29, 30.39], [-0.75, 5.28, 27.13], [-2.2, 5.3, 27.18], [-4.37, 6.55, 43.63], [-2.92, 6.55, 43.63], [-2.94, 6.54, 40.29], [-4.39, 6.54, 40.29], [-4.39, 6.56, 36.9], [-2.93, 6.56, 36.9], [-2.93, 6.55, 33.64], [-4.39, 6.55, 33.64], [-4.35, 6.56, 30.39], [-2.9, 6.56, 30.39], [-2.91, 6.56, 27.15], [-4.38, 6.56, 27.03], [-6.55, 5.28, 43.63], [-5.1, 5.28, 43.63], [-5.11, 5.27, 40.29], [-6.57, 5.27, 40.29], [-6.56, 5.29, 36.9], [-5.11, 5.29, 36.9], [-5.11, 5.29, 33.64], [-6.56, 5.29, 33.64], [-6.53, 5.29, 30.38], [-5.08, 5.29, 30.38], [-5.1, 5.28, 27.03], [-6.56, 5.3, 27.0], [-0.02, 4.02, 43.63], [-7.27, 4.02, 43.63], [-7.29, 4.01, 40.29], [-0.04, 4.01, 40.29], [-0.03, 4.02, 36.9], [-7.29, 4.02, 36.9], [-7.29, 4.02, 33.64], [-0.03, 4.02, 33.64], [-0.0, 4.03, 30.39], [-7.25, 4.03, 30.38], [-7.29, 4.03, 27.02], [-0.03, 4.03, 27.17], [-2.2, 2.75, 43.63], [-0.74, 2.75, 43.63], [-0.76, 2.74, 40.29], [-2.21, 2.74, 40.29], [-2.21, 2.76, 36.9], [-0.76, 2.76, 36.9], [-0.76, 2.76, 33.64], [-2.21, 2.76, 33.64], [-2.18, 2.76, 30.4], [-0.72, 2.76, 30.4], [-0.75, 2.77, 27.18], [-2.2, 2.76, 27.22], [-4.37, 4.02, 43.63], [-2.92, 4.02, 43.63], [-2.94, 4.01, 40.29], [-4.39, 4.01, 40.29], [-4.39, 4.02, 36.9], [-2.93, 4.02, 36.9], [-2.93, 4.02, 33.64], [-4.39, 4.02, 33.64], [-4.35, 4.02, 30.39], [-2.9, 4.03, 30.4], [-2.92, 4.03, 27.15], [-4.38, 4.03, 27.16], [-6.55, 2.75, 43.63], [-5.1, 2.75, 43.63], [-5.11, 2.74, 40.29], [-6.57, 2.74, 40.29], [-6.56, 2.76, 36.9], [-5.11, 2.76, 36.9], [-5.11, 2.76, 33.64], [-6.56, 2.76, 33.64], [-6.53, 2.76, 30.38], [-5.08, 2.76, 30.38], [-5.1, 2.77, 27.06], [-6.56, 2.76, 27.01], [-0.02, 1.49, 43.63], [-7.27, 1.49, 43.63], [-7.29, 1.47, 40.29], [-0.04, 1.48, 40.29], [-0.03, 1.49, 36.9], [-7.29, 1.49, 36.9], [-7.29, 1.49, 33.64], [-0.03, 1.49, 33.64], [-0.0, 1.49, 30.39], [-7.25, 1.49, 30.37], [-7.3, 1.54, 26.94], [-0.02, 1.49, 27.13], [-4.37, 1.49, 43.63], [-2.92, 1.49, 43.63], [-2.94, 1.47, 40.29], [-4.39, 1.48, 40.29], [-4.39, 1.49, 36.9], [-2.93, 1.49, 36.9], [-2.93, 1.49, 33.64], [-4.39, 1.49, 33.64], [-4.35, 1.49, 30.39], [-2.9, 1.49, 30.4], [-2.91, 1.5, 27.18], [-4.38, 1.49, 27.12]], "largest_force_eV_per_A": 0.084}, "notes_on_the_results": {"warnings": ["Alone, the slab of Si₃N₄ has states deep in its gap, as a face that isn't fully reconstructed does. Its bare levels, the dipole and the work may therefore be far from a real surface's, and so may the line-up where the crystals hardly bond."]}, "run_times": ["structure search with the learned potential PET-MAD and D3 (270 atoms): 1,020 s on 16 vCPUs (AMD EPYC).", "r²SCAN+rVV10 potentials and edges of a bulk crystal in our DFT code, 2 runs (4 to 14 atoms): 3 to 7 s each on 16 vCPUs (AMD EPYC).", "HSE06 band edges of a bulk crystal in our DFT code, 2 runs (4 to 14 atoms): 4 to 12 s each on 16 vCPUs (AMD EPYC).", "r²SCAN+rVV10 relaxation of a slab in our DFT code, 3 runs (126 to 270 atoms): 57 to 454 s each on 16 vCPUs (AMD EPYC).", "r²SCAN+rVV10 single point of a slab in our DFT code, 3 runs (126 to 270 atoms): 59 to 256 s each on 16 vCPUs (AMD EPYC)."]}